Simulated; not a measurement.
{"formula": "V12MoRu3", "space_group": "P4/mmm", "property": "orbital make-up of the electronic states", "method": {"name": "r²SCAN, with Löwdin's projections of the states", "program": "our DFT code", "known_error": "In our tests on 61 crystals, our DFT code and VASP agreed within 0.05 eV on a centre and 1 point on a share nine times in ten, but another choice of orbitals often changes a share by 10 to 60% of itself, and typically moves a centre by 0.1 eV, or by 0.3 for an early metal's d and 0.7 for a metal's p."}, "notes": ["Our DFT code projects the states on free atoms' orbitals, made orthogonal by Löwdin's method, and our own script averages over energy, so counts and shares are approximate.", "A shell's centre is the mean energy of the middle 80% of its filled states, over all its element's atoms, and its marks are the means around their 10% and 90% points. Its count includes its share of the bonds, so a formally empty shell has one too.", "Energies are from the Fermi level, and states are counted down to −12 eV, or −17 for V 3d and Mo 4d. A shell may have gaps between its marks, so its centre is a mean and needn't be a level. Weight in a distant band can pull a mark far out, and the centre too.", "Densities of states are of both spins, and are converged to about 5%, except beside narrow peaks and in dips. Those at the Fermi level are averaged over about 0.1 eV, so beside a steep edge they take in its tail.", "The rest of the states lies in shells that aren't named, such as most elements' outer s, or in no orbital, as between the atoms. Most metals' empty p shells aren't projected on, so their neighbours' counts and shares take in part of that weight."], "structure": {"cell": {"a": 4.218, "c": 11.957}, "sites": [["V", "1a", 0, 0, 0], ["V", "1b", 0, 0, 0.5], ["V", "2g", 0, 0, 0.2524], ["V", "4i", 0, 0.5, 0.1266], ["V", "4i", 0, 0.5, 0.3758], ["Mo", "1c", 0.5, 0.5, 0], ["Ru", "1d", 0.5, 0.5, 0.5], ["Ru", "2h", 0.5, 0.5, 0.252]], "relaxed_in": "r²SCAN", "starting_structure": "a guess, made by putting other elements into another crystal's structure, and relaxing or resizing it with learned potentials"}, "values": {"filled_shells": {"V 3d": {"electrons_per_atom": 3.9, "centre_eV": -1.62, "lower_mark_eV": -3.7, "upper_mark_eV": -0.3}, "Mo 4d": {"electrons_per_atom": 5.5, "centre_eV": -2.27, "lower_mark_eV": -4.0, "upper_mark_eV": -0.8}, "Ru 4d": {"electrons_per_atom": 7.3, "centre_eV": -3.21, "lower_mark_eV": -4.4, "upper_mark_eV": -1.5}}, "states_at_the_fermi_level_per_eV_per_atom": 0.65, "mean_states_per_eV_per_atom_in_ranges_from_the_fermi_level": {"−1.5 to 0 eV": 1.34, "−0.3 to 0 eV": 1.05, "0 to 0.3 eV": 0.49, "0 to 1.5 eV": 0.89}, "shares_at_the_fermi_level_percent": {"V 3d": 73, "Ru 4d": 6, "Mo 4d": 3, "the rest": 17}, "states_at_the_fermi_level_per_eV_per_atom_of_its_element": {"V 3d": 0.63, "Mo 4d": 0.35, "Ru 4d": 0.22}}, "ground_state": {"method": "r²SCAN", "program": "our DFT code", "energy_above_hull_meV_per_atom": 13, "magnetic_order": "none"}, "notes_on_the_results": {"notes": ["Within 1.5 eV of the Fermi level the density of states, per eV and atom and averaged over about 0.1 eV, is highest (1.67) at −0.45 eV. It stays above half of that from −2.08 to −0.08 eV, which reaches beyond those 1.5 eV. Within 1.5 eV of the Fermi level it is lowest (0.43) at +0.25 eV."]}, "run_times": {"this_property": ["Our DFT code, r²SCAN single point with density of states (16 atoms, 243 k-points, 1,536-point k-mesh for the density of states): 75 s on 16 vCPUs (Intel Xeon)."]}}